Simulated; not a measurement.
{"material": "R3m InSe(0001) on Pm-3m BaZrO₃(100)", "family": "junctions of semiconductors and insulators", "design": {"substrate": "BaZrO3", "film": "InSe R3m", "fit": 1}, "method": "One abrupt interface between two stoichiometric slabs in vacuum, at 0 K, with the film strained to the substrate. Indices are on the axes of each space group's standard setting. Each crystal was relaxed beforehand in r²SCAN+rVV10 in VASP. The learned potential PET-MAD ranked its faces and endings, and with D3 chose the arrangement, and but for magnetic metals and some other magnets set the film's thinning and inner displacements and each slab's far face, which DFT holds as they are. r²SCAN+rVV10 in our DFT code (PAW, 480 eV, dipole correction) relaxed up to 6 Å on each side of the interface, and the same atoms of each slab alone, for up to three pairs of endings. The values are those of the pair with the highest work of separation less the cost of its two cuts, which is the potential's less what the bare slabs gain in DFT. Band edges are those of the unstrained bulk crystals in HSE06, plus any spin–orbit shift from r²SCAN in VASP, lined up by the atoms' potentials in each slab's middle, and followed to the interface along any field there.", "check_against_measurements": {"summary": "The valence offsets were compared with published measurements on 103 pairs, whatever face was measured, and the conduction offsets on 40, many of them derived from measured gaps. They were 0.91 and 0.93 eV off (root mean square). Half of the valence offsets were within 0.38 eV, but 19 missed by over 1 eV, and the worst by 3.9 eV. Sorted afterwards, those with a face that is said to be made neutral by a partly filled plane, or with a warning of a field, did no better than predicting no change, and those with a gap of over 6 eV were about 1.2 eV off. The work and the dipole are unchecked. About a fifth of the library was added after this comparison: most of its magnets, ordered alloys and semimetals, every crystal of over 24 atoms, and those with Pr, Nd or a noble gas.", "properties": {"valence offset": {"bar": "missed, with a mean error in a change of 0.92 eV, against a bar of 0.35 and 1.76 for predicting no change", "least_change_taken_as_resolved": "0.95 eV"}, "conduction offset": {"bar": "missed, with a mean error in a change of 0.70 eV, against a bar of 0.35 and 1.42 for predicting no change", "least_change_taken_as_resolved": "0.95 eV"}}}, "known_limit": "Our DFT code often warns that a k-mesh, which is shifted off Γ, lacks the crystal's symmetry. For 107 bulk crystals with that warning, the HSE06 gaps were within 0.1 eV of VASP's. Its effect on the slabs is untested.", "warnings": ["Nothing tests how far the two crystals would react in time, or whether this interface could be grown. Other faces, endings or oxygen contents can give very different values."], "substrate": {"formula": "BaZrO3", "space_group": "Pm-3m", "lattice_lengths_A": [4.195, 4.195, 4.195], "face": "(100)", "cells_in_the_ending": 1, "outer_planes_before_relaxing": "ZrO₂, BaO at 2.1 Å", "on_the_relaxed_bare_face": "each element's outermost atom lies at a depth of 0.0 Å for O, 0.0 Å for Zr and 1.9 Å for Ba", "hse06_gap_eV": 4.68, "r2scan_rvv10_gap_without_spin_orbit_coupling_eV": 3.74, "spin_orbit_coupling_included": true, "bare_ionisation_energy_eV": 6.44, "bare_electron_affinity_eV": 1.76}, "film": {"formula": "InSe", "space_group": "R3m", "lattice_lengths_A": [4.022, 4.022, 25.297], "face": "(0001)", "cells_in_the_ending": 1, "outer_planes_before_relaxing": "Se, In at 1.3 Å", "on_the_relaxed_bare_face": "each element's outermost atom lies at a depth of 0.0 Å for Se and 1.2 Å for In", "note": "The lattice lengths are the unstrained crystal's, and the bare levels the strained film's.", "hse06_gap_eV": 1.12, "r2scan_rvv10_gap_without_spin_orbit_coupling_eV": 0.8, "spin_orbit_coupling_included": true, "bare_ionisation_energy_eV": 5.71, "bare_electron_affinity_eV": 4.59}, "fit": "6 cells of InSe(0001) on 5 of BaZrO₃(100), with [1-210] along [010], in 88.0 Å² and 197 atoms; the film is strained by +4.3% and +0.4% in the plane and −1.5% along its normal", "values": {"valence_offset_eV": 0.64, "conduction_offset_eV": -2.92, "work_of_separation_J_per_m2": 0.35, "shortest_distance_across_A": 3.22, "interface_dipole_eV": -0.09, "alignment": "straddling (type I), with the lower conduction edge in InSe and the higher valence edge in InSe"}, "standard_errors": {"work_of_separation_J_per_m2": 0.03, "valence_offset_eV": 0.42, "conduction_offset_eV": 0.42, "interface_dipole_eV": 0.37, "shortest_distance_across_A": 0.03}, "definitions": {"valence_offset_eV": "The film's valence edge less the substrate's.", "conduction_offset_eV": "The film's conduction edge less the substrate's.", "work_of_separation_J_per_m2": "The energy to part the interface into two relaxed slabs, with the film still strained.", "shortest_distance_across_A": "The shortest distance between an atom of the substrate and one of the film.", "interface_dipole_eV": "How far joining raises the film's levels against the substrate's, from where a common vacuum level puts them.", "standard_errors": "Rough allowances for tied endings, a field in a slab, charge in r²SCAN's bands or a semimetal's gap on the k-mesh. They aren't statistical, and leave out the method's own error."}, "search": ["the learned potential PET-MAD, with D3's dispersion, relaxed 32 placings of 2 pairs of endings, and has a work of separation of 0.46 J/m² for this one", "BaZrO₃ ends, before relaxing and in one cell of its face, in ZrO₂, BaO at 2.1 Å", "InSe ends, before relaxing and in one cell of its face, in Se, In at 1.3 Å"], "other_endings": ["in the same DFT with BaZrO₃ ending in BaO, ZrO₂ at 2.1 Å, which ranks 0.06 J/m² behind: valence offset −0.21 eV, conduction offset −3.77 eV, dipole +0.65 eV and work of separation 0.30 J/m², with a bare ionisation energy of 4.85 eV for BaZrO₃ and Se–O nearest across (its joined cell's furthest atom, of Ba, moved 0.16 Å; less sure, for a field in a slab)", "another pair of endings ties with the first, in this ranking or in the potential's alone, so its values could have come first"], "bonding": "shortest distance across 3.22 Å (Se–Zr, the film's atom first); contacts within 1.17 times their covalent radii and 0.7 Å of both atoms' shortest: Se–Zr 3.4 per nm² at 3.22–3.23 Å", "structure": {"cell_A": [[4.195, 0.0, 0.0], [0.0, 20.974, 0.0], [0.0, 0.0, 57.6]], "symbols": "Ba O Zr O O Ba O Zr O O Ba O Zr O O Ba O Zr O O Ba O Zr O O Ba O Zr O O Ba O Zr O O Ba O Zr O O Ba O Zr O O Ba O Zr O O Ba O Zr O O Ba O Zr O O Ba O Zr O O Ba O Zr O O Ba O Zr O O Ba O Zr O O Ba O Zr O O Ba O Zr O O Ba O Zr O O Ba O Zr O O Ba O Zr O O Ba O Zr O O Ba O Zr O O Ba O Zr O O Ba O Zr O O Se In In Se Se In In Se Se In In Se Se In In Se Se In In Se Se In In Se Se In In Se Se In In Se Se In In Se Se In In Se Se In In Se Se In In Se Se In In Se Se In In Se Se In In Se Se In In Se Se In In Se Se In In Se", "substrate_atoms": 125, "positions_from_the_learned_potential_A": [[0.01, 0.0, 7.13], [2.09, 2.09, 6.98], [2.1, 2.1, 9.02], [4.19, 2.09, 9.04], [2.1, 20.97, 9.04], [0.0, 20.97, 11.19], [2.1, 2.1, 11.17], [2.1, 2.1, 13.26], [0.0, 2.1, 13.26], [2.1, 0.0, 13.26], [0.0, 0.0, 15.36], [2.1, 2.1, 15.36], [2.1, 2.1, 17.45], [0.0, 2.1, 17.45], [2.1, 0.0, 17.45], [0.0, 0.0, 19.55], [2.1, 2.1, 19.55], [2.1, 2.1, 21.64], [0.0, 2.1, 21.62], [2.1, 0.0, 21.61], [4.18, 20.96, 23.83], [2.12, 2.07, 23.75], [2.11, 2.09, 25.74], [0.02, 2.11, 25.72], [2.08, 20.96, 25.71], [0.01, 4.2, 7.13], [2.09, 6.29, 6.98], [2.1, 6.29, 9.02], [4.19, 6.29, 9.04], [2.1, 4.19, 9.04], [0.0, 4.19, 11.19], [2.1, 6.29, 11.17], [2.1, 6.29, 13.26], [0.0, 6.29, 13.26], [2.1, 4.19, 13.26], [0.0, 4.19, 15.36], [2.1, 6.29, 15.36], [2.1, 6.29, 17.45], [0.0, 6.29, 17.45], [2.1, 4.19, 17.45], [0.0, 4.19, 19.55], [2.1, 6.29, 19.55], [2.1, 6.3, 21.64], [0.0, 6.29, 21.62], [2.1, 4.2, 21.63], [0.01, 4.19, 23.83], [2.12, 6.32, 23.75], [2.1, 6.3, 25.74], [0.02, 6.28, 25.73], [2.14, 4.2, 25.65], [0.01, 8.39, 7.13], [2.09, 10.48, 6.98], [2.1, 10.49, 9.02], [4.19, 10.48, 9.04], [2.1, 8.39, 9.04], [0.0, 8.39, 11.19], [2.1, 10.49, 11.17], [2.1, 10.49, 13.26], [0.0, 10.49, 13.26], [2.1, 8.39, 13.26], [0.0, 8.39, 15.36], [2.1, 10.49, 15.36], [2.1, 10.49, 17.45], [0.0, 10.49, 17.45], [2.1, 8.39, 17.45], [0.0, 8.39, 19.55], [2.1, 10.49, 19.55], [2.09, 10.49, 21.64], [4.19, 10.48, 21.62], [2.1, 8.39, 21.61], [4.19, 8.41, 23.83], [2.07, 10.5, 23.74], [2.06, 10.5, 25.76], [4.16, 10.49, 25.7], [2.07, 8.4, 25.71], [0.01, 12.59, 7.13], [2.09, 14.68, 6.98], [2.1, 14.68, 9.02], [4.19, 14.67, 9.04], [2.1, 12.58, 9.04], [0.0, 12.58, 11.19], [2.1, 14.68, 11.17], [2.1, 14.68, 13.26], [0.0, 14.68, 13.26], [2.1, 12.58, 13.26], [0.0, 12.58, 15.36], [2.1, 14.68, 15.36], [2.1, 14.68, 17.45], [0.0, 14.68, 17.45], [2.1, 12.58, 17.45], [0.0, 12.58, 19.55], [2.1, 14.68, 19.55], [2.1, 14.68, 21.64], [0.01, 14.68, 21.61], [2.1, 12.58, 21.61], [4.19, 12.59, 23.81], [2.14, 14.68, 23.73], [2.13, 14.68, 25.74], [0.05, 14.68, 25.65], [2.11, 12.59, 25.71], [0.01, 16.78, 7.13], [2.09, 18.87, 6.98], [2.1, 18.88, 9.02], [4.19, 18.87, 9.04], [2.1, 16.78, 9.04], [0.0, 16.78, 11.19], [2.1, 18.87, 11.17], [2.1, 18.88, 13.26], [0.0, 18.88, 13.26], [2.1, 16.78, 13.26], [0.0, 16.78, 15.36], [2.1, 18.88, 15.36], [2.1, 18.88, 17.45], [0.0, 18.88, 17.45], [2.1, 16.78, 17.45], [0.0, 16.78, 19.55], [2.1, 18.88, 19.55], [2.09, 18.87, 21.64], [4.19, 18.88, 21.62], [2.1, 16.78, 21.61], [4.19, 16.78, 23.81], [2.07, 18.87, 23.74], [2.06, 18.86, 25.76], [4.16, 18.88, 25.71], [2.11, 16.77, 25.71], [1.18, 1.91, 50.62], [3.28, 3.05, 49.4], [3.27, 3.05, 46.61], [3.27, 5.41, 45.39], [3.27, 3.07, 42.32], [1.17, 4.2, 41.1], [1.17, 4.22, 38.3], [3.27, 3.08, 37.09], [1.17, 4.23, 34.01], [3.27, 5.36, 32.82], [1.16, 1.89, 30.05], [1.18, 4.22, 28.78], [3.28, 19.39, 50.62], [1.18, 20.52, 49.4], [1.17, 20.53, 46.61], [1.17, 1.92, 45.39], [1.17, 20.55, 42.32], [3.27, 0.71, 41.1], [3.27, 0.72, 38.3], [1.17, 20.56, 37.09], [3.27, 0.74, 34.01], [1.17, 1.87, 32.83], [3.34, 19.43, 30.02], [3.26, 0.81, 28.79], [1.18, 15.9, 50.62], [3.28, 17.03, 49.4], [3.27, 17.03, 46.61], [3.27, 19.39, 45.39], [3.27, 17.05, 42.32], [1.17, 18.18, 41.1], [1.17, 18.2, 38.3], [3.27, 17.06, 37.09], [1.17, 18.22, 34.01], [3.27, 19.35, 32.81], [1.1, 15.88, 29.98], [1.26, 18.29, 28.79], [3.28, 12.4, 50.62], [1.18, 13.53, 49.4], [1.17, 13.54, 46.61], [1.17, 15.9, 45.39], [1.17, 13.55, 42.32], [3.27, 14.69, 41.1], [3.27, 14.7, 38.3], [1.17, 13.57, 37.09], [3.27, 14.72, 34.01], [1.16, 15.86, 32.8], [3.32, 12.3, 29.97], [3.16, 14.7, 28.77], [1.18, 8.91, 50.62], [3.28, 10.04, 49.4], [3.27, 10.04, 46.61], [3.27, 12.4, 45.39], [3.27, 10.06, 42.32], [1.17, 11.19, 41.1], [1.17, 11.21, 38.3], [3.27, 10.07, 37.09], [1.17, 11.22, 34.01], [3.28, 12.35, 32.8], [1.18, 8.75, 30.01], [1.26, 11.11, 28.77], [3.28, 5.41, 50.62], [1.18, 6.54, 49.4], [1.17, 6.55, 46.61], [1.17, 8.91, 45.39], [1.17, 6.56, 42.32], [3.27, 7.7, 41.1], [3.27, 7.71, 38.3], [1.17, 6.58, 37.09], [3.27, 7.73, 34.01], [1.17, 8.85, 32.81], [3.28, 5.3, 30.04], [3.25, 7.63, 28.78]], "relaxed_positions_A": [[0.01, 0.0, 7.13], [2.09, 2.09, 6.98], [2.1, 2.1, 9.02], [4.19, 2.09, 9.04], [2.1, 20.97, 9.04], [0.0, 20.97, 11.19], [2.1, 2.1, 11.17], [2.1, 2.1, 13.26], [0.0, 2.1, 13.26], [2.1, 0.0, 13.26], [0.0, 0.0, 15.36], [2.1, 2.1, 15.36], [2.1, 2.1, 17.45], [0.0, 2.1, 17.45], [2.1, 0.0, 17.45], [0.0, 0.0, 19.55], [2.1, 2.1, 19.55], [2.1, 2.1, 21.63], [0.0, 2.1, 21.63], [2.1, -0.0, 21.63], [4.19, 20.96, 23.83], [2.11, 2.08, 23.75], [2.11, 2.09, 25.73], [0.02, 2.11, 25.77], [2.08, 20.97, 25.75], [0.01, 4.2, 7.13], [2.09, 6.29, 6.98], [2.1, 6.29, 9.02], [4.19, 6.29, 9.04], [2.1, 4.19, 9.04], [0.0, 4.19, 11.19], [2.1, 6.29, 11.17], [2.1, 6.29, 13.26], [0.0, 6.29, 13.26], [2.1, 4.19, 13.26], [0.0, 4.19, 15.36], [2.1, 6.29, 15.36], [2.1, 6.29, 17.45], [0.0, 6.29, 17.45], [2.1, 4.19, 17.45], [0.0, 4.19, 19.55], [2.1, 6.29, 19.55], [2.1, 6.29, 21.63], [0.0, 6.29, 21.64], [2.1, 4.2, 21.64], [0.01, 4.2, 23.82], [2.11, 6.32, 23.75], [2.11, 6.3, 25.73], [0.02, 6.28, 25.77], [2.13, 4.2, 25.7], [0.01, 8.39, 7.13], [2.09, 10.48, 6.98], [2.1, 10.49, 9.02], [4.19, 10.48, 9.04], [2.1, 8.39, 9.04], [0.0, 8.39, 11.19], [2.1, 10.49, 11.17], [2.1, 10.49, 13.26], [0.0, 10.49, 13.26], [2.1, 8.39, 13.26], [0.0, 8.39, 15.36], [2.1, 10.49, 15.36], [2.1, 10.49, 17.45], [0.0, 10.49, 17.45], [2.1, 8.39, 17.45], [0.0, 8.39, 19.55], [2.1, 10.49, 19.55], [2.1, 10.49, 21.63], [4.19, 10.48, 21.63], [2.1, 8.39, 21.63], [4.19, 8.4, 23.83], [2.08, 10.5, 23.75], [2.08, 10.5, 25.74], [4.17, 10.48, 25.74], [2.08, 8.4, 25.75], [0.01, 12.59, 7.13], [2.09, 14.68, 6.98], [2.1, 14.68, 9.02], [4.19, 14.67, 9.04], [2.1, 12.58, 9.04], [0.0, 12.58, 11.19], [2.1, 14.68, 11.17], [2.1, 14.68, 13.26], [0.0, 14.68, 13.26], [2.1, 12.58, 13.26], [0.0, 12.58, 15.36], [2.1, 14.68, 15.36], [2.1, 14.68, 17.45], [0.0, 14.68, 17.45], [2.1, 12.58, 17.45], [0.0, 12.58, 19.55], [2.1, 14.68, 19.55], [2.1, 14.68, 21.63], [0.01, 14.68, 21.63], [2.1, 12.58, 21.63], [4.2, 12.59, 23.82], [2.13, 14.68, 23.74], [2.12, 14.68, 25.73], [0.04, 14.68, 25.69], [2.11, 12.59, 25.77], [0.01, 16.78, 7.13], [2.09, 18.87, 6.98], [2.1, 18.88, 9.02], [4.19, 18.87, 9.04], [2.1, 16.78, 9.04], [0.0, 16.78, 11.19], [2.1, 18.87, 11.17], [2.1, 18.88, 13.26], [0.0, 18.88, 13.26], [2.1, 16.78, 13.26], [0.0, 16.78, 15.36], [2.1, 18.88, 15.36], [2.1, 18.88, 17.45], [0.0, 18.88, 17.45], [2.1, 16.78, 17.45], [0.0, 16.78, 19.55], [2.1, 18.88, 19.55], [2.1, 18.87, 21.63], [4.19, 18.88, 21.63], [2.1, 16.78, 21.63], [4.2, 16.77, 23.82], [2.07, 18.86, 23.75], [2.08, 18.87, 25.74], [4.16, 18.88, 25.74], [2.11, 16.77, 25.77], [1.17, 1.91, 50.6], [3.27, 3.04, 49.38], [3.26, 3.04, 46.59], [3.26, 5.4, 45.37], [3.26, 3.06, 42.3], [1.16, 4.19, 41.08], [1.16, 4.21, 38.29], [3.26, 3.07, 37.07], [1.16, 4.23, 33.99], [3.26, 5.35, 32.79], [1.15, 1.88, 30.02], [1.15, 4.22, 28.77], [3.27, 19.38, 50.6], [1.17, 20.52, 49.38], [1.16, 20.52, 46.59], [1.16, 1.91, 45.37], [1.16, 20.54, 42.3], [3.26, 0.7, 41.08], [3.26, 0.71, 38.29], [1.16, 20.55, 37.07], [3.26, 0.73, 33.99], [1.16, 1.87, 32.79], [3.29, 19.41, 30.0], [3.26, 0.78, 28.77], [1.17, 15.89, 50.6], [3.27, 17.02, 49.38], [3.26, 17.03, 46.59], [3.26, 19.39, 45.37], [3.26, 17.04, 42.3], [1.16, 18.18, 41.08], [1.16, 18.19, 38.29], [3.26, 17.06, 37.07], [1.16, 18.21, 33.99], [3.27, 19.35, 32.79], [1.13, 15.88, 29.98], [1.2, 18.26, 28.79], [3.27, 12.39, 50.6], [1.17, 13.53, 49.38], [1.16, 13.53, 46.59], [1.16, 15.89, 45.37], [1.16, 13.55, 42.3], [3.26, 14.68, 41.08], [3.26, 14.7, 38.29], [1.16, 13.56, 37.07], [3.26, 14.71, 33.99], [1.15, 15.85, 32.78], [3.27, 12.32, 29.96], [3.2, 14.71, 28.78], [1.17, 8.9, 50.6], [3.27, 10.03, 49.38], [3.26, 10.03, 46.59], [3.26, 12.4, 45.37], [3.26, 10.05, 42.3], [1.16, 11.19, 41.08], [1.16, 11.2, 38.29], [3.26, 10.07, 37.07], [1.16, 11.22, 33.99], [3.27, 12.34, 32.77], [1.17, 8.77, 29.99], [1.2, 11.15, 28.78], [3.27, 5.4, 50.6], [1.17, 6.53, 49.38], [1.16, 6.54, 46.59], [1.16, 8.9, 45.37], [1.16, 6.56, 42.3], [3.26, 7.69, 41.08], [3.26, 7.7, 38.29], [1.16, 6.57, 37.07], [3.26, 7.72, 33.99], [1.16, 8.84, 32.78], [3.25, 5.32, 30.01], [3.25, 7.66, 28.76]], "largest_force_eV_per_A": 0.075}, "run_times": ["structure search with the learned potential PET-MAD and D3 (197 atoms): 292 s on 16 vCPUs (AMD EPYC).", "r²SCAN+rVV10 potentials and edges of a bulk crystal in our DFT code, 2 runs (4 to 5 atoms): 5 to 8 s each on 16 vCPUs (AMD EPYC, Intel Xeon).", "HSE06 band edges of a bulk crystal in our DFT code, 2 runs (4 to 5 atoms): 5 to 13 s each on 16 vCPUs (AMD EPYC).", "r²SCAN+rVV10 relaxation of a slab in our DFT code, 5 runs (72 to 197 atoms): 78 to 3,280 s each on 16 vCPUs (AMD EPYC, Intel Xeon).", "r²SCAN+rVV10 single point of a slab in our DFT code, 2 runs (197 atoms): 302 to 633 s each on 60 vCPUs (Intel Xeon).", "r²SCAN+rVV10 single point of a slab in our DFT code, 3 runs (72 to 125 atoms): 168 to 320 s each on 16 vCPUs (Intel Xeon)."]}